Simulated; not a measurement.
{"material": "F-43m LiAlGe(110) on P4₂/mnm MgF₂(110)", "family": "junctions of semiconductors and insulators", "design": {"substrate": "MgF2", "film": "LiAlGe", "fit": 1}, "method": "One abrupt interface between two stoichiometric slabs in vacuum, at 0 K, with the film strained to the substrate. Indices are on the axes of each space group's standard setting. Each crystal was relaxed beforehand in r²SCAN+rVV10 in VASP. The learned potential PET-MAD ranked its faces and endings, and with D3 chose the arrangement, and but for magnetic metals and some other magnets set the film's thinning and inner displacements and each slab's far face, which DFT holds as they are. r²SCAN+rVV10 in our DFT code (PAW, 480 eV, dipole correction) relaxed up to 6 Å on each side of the interface, and the same atoms of each slab alone, for up to three pairs of endings. The values are those of the pair with the highest work of separation less the cost of its two cuts, which is the potential's less what the bare slabs gain in DFT. Band edges are those of the unstrained bulk crystals in HSE06, plus any spin–orbit shift from r²SCAN in VASP, lined up by the atoms' potentials in each slab's middle, and followed to the interface along any field there.", "check_against_measurements": {"summary": "The valence offsets were compared with published measurements on 103 pairs, whatever face was measured, and the conduction offsets on 40, many of them derived from measured gaps. They were 0.91 and 0.93 eV off (root mean square). Half of the valence offsets were within 0.38 eV, but 19 missed by over 1 eV, and the worst by 3.9 eV. Sorted afterwards, those with a face that is said to be made neutral by a partly filled plane, or with a warning of a field, did no better than predicting no change, and those with a gap of over 6 eV were about 1.2 eV off. The work and the dipole are unchecked. About a fifth of the library was added after this comparison: most of its magnets, ordered alloys and semimetals, every crystal of over 24 atoms, and those with Pr, Nd or a noble gas.", "properties": {"valence offset": {"bar": "missed, with a mean error in a change of 0.92 eV, against a bar of 0.35 and 1.76 for predicting no change", "least_change_taken_as_resolved": "0.95 eV"}, "conduction offset": {"bar": "missed, with a mean error in a change of 0.70 eV, against a bar of 0.35 and 1.42 for predicting no change", "least_change_taken_as_resolved": "0.95 eV"}}}, "known_limit": "Our DFT code often warns that a k-mesh, which is shifted off Γ, lacks the crystal's symmetry. For 107 bulk crystals with that warning, the HSE06 gaps were within 0.1 eV of VASP's. Its effect on the slabs is untested.", "warnings": ["Nothing tests how far the two crystals would react in time, or whether this interface could be grown. Other faces, endings or oxygen contents can give very different values."], "substrate": {"formula": "MgF2", "space_group": "P4_2/mnm", "lattice_lengths_A": [4.586, 4.586, 3.027], "face": "(110)", "cells_in_the_ending": 1, "outer_planes_before_relaxing": "F, Mg₂F₂ at 1.3 Å, F at 2.6 Å", "on_the_relaxed_bare_face": "each element's outermost atom lies at a depth of 0.0 Å for F and 1.1 Å for Mg", "hse06_gap_eV": 9.63, "r2scan_rvv10_gap_without_spin_orbit_coupling_eV": 8.14, "spin_orbit_coupling_included": false, "bare_ionisation_energy_eV": 11.37, "bare_electron_affinity_eV": 1.74}, "film": {"formula": "LiAlGe", "space_group": "F-43m", "lattice_lengths_A": [5.951, 5.951, 5.951], "face": "(110)", "cells_in_the_ending": 1, "outer_planes_before_relaxing": "LiAlGe, LiAlGe at 2.1 Å", "on_the_relaxed_bare_face": "each element's outermost atom lies at a depth of 0.0 Å for Li, 0.2 Å for Ge and 0.8 Å for Al", "note": "The lattice lengths are the unstrained crystal's, and the bare levels the strained film's.", "hse06_gap_eV": 0.32, "r2scan_rvv10_gap_without_spin_orbit_coupling_eV": 0.25, "spin_orbit_coupling_included": true, "bare_ionisation_energy_eV": 3.98, "bare_electron_affinity_eV": 3.65}, "fit": "3 cells of LiAlGe(110) on 4 of MgF₂(110), with [001] along [001], in 78.5 Å² and 243 atoms; the film is strained by +2.8% and +1.7% in the plane and −0.5% along its normal", "values": {"valence_offset_eV": 7.34, "conduction_offset_eV": -1.97, "work_of_separation_J_per_m2": 0.51, "shortest_distance_across_A": 1.81, "interface_dipole_eV": -0.06, "alignment": "straddling (type I), with the lower conduction edge in LiAlGe and the higher valence edge in LiAlGe"}, "standard_errors": {}, "definitions": {"valence_offset_eV": "The film's valence edge less the substrate's.", "conduction_offset_eV": "The film's conduction edge less the substrate's.", "work_of_separation_J_per_m2": "The energy to part the interface into two relaxed slabs, with the film still strained.", "shortest_distance_across_A": "The shortest distance between an atom of the substrate and one of the film.", "interface_dipole_eV": "How far joining raises the film's levels against the substrate's, from where a common vacuum level puts them."}, "search": ["the learned potential PET-MAD, with D3's dispersion, relaxed 32 placings, and has a work of separation of 0.61 J/m² for this one", "MgF₂ ends, before relaxing and in one cell of its face, in F, Mg₂F₂ at 1.3 Å, F at 2.6 Å", "LiAlGe ends, before relaxing and in one cell of its face, in LiAlGe, LiAlGe at 2.1 Å"], "other_endings": [], "bonding": "shortest distance across 1.81 Å (Li–F, the film's atom first); contacts within 1.17 times their covalent radii and 0.7 Å of both atoms' shortest: Li–F 2.5 per nm² at 1.81 Å, Al–F 2.5 per nm² at 1.94 Å", "structure": {"cell_A": [[6.053, 0.0, 0.0], [0.0, 12.972, 0.0], [0.0, 0.0, 56.0]], "symbols": "F Mg Mg F F F F Mg Mg F F F F Mg Mg F F F F Mg Mg F F F F Mg Mg F F F F Mg Mg F F F F Mg Mg F F F F Mg Mg F F F F Mg Mg F F F F Mg Mg F F F F Mg Mg F F F F Mg Mg F F F F Mg Mg F F F F Mg Mg F F F F Mg Mg F F F F Mg Mg F F F F Mg Mg F F F F Mg Mg F F F F Mg Mg F F F F Mg Mg F F F F Mg Mg F F F F Mg Mg F F F F Mg Mg F F F F Mg Mg F F F Li Al Ge Li Al Ge Li Al Ge Li Al Ge Li Al Ge Li Al Ge Li Al Ge Li Al Ge Li Al Ge Li Al Ge Li Al Ge Li Al Ge Li Al Ge Li Al Ge Li Al Ge Li Al Ge Li Al Ge Li Al Ge Li Al Ge Li Al Ge Li Al Ge Li Al Ge Li Al Ge Li Al Ge Li Al Ge Li Al Ge Li Al Ge Li Al Ge Li Al Ge Li Al Ge Li Al Ge Li Al Ge Li Al Ge", "substrate_atoms": 144, "positions_from_the_learned_potential_A": [[6.05, 0.01, 7.04], [0.0, 3.24, 8.45], [1.51, 0.0, 8.19], [1.52, 2.02, 8.24], [1.52, 4.47, 8.23], [6.05, 12.97, 9.6], [6.05, 3.25, 10.35], [0.0, 0.0, 11.57], [1.51, 3.24, 11.65], [1.51, 5.2, 11.61], [1.51, 1.29, 11.6], [0.0, 3.24, 12.9], [0.0, 0.0, 13.59], [0.0, 3.24, 14.87], [1.51, 0.0, 14.87], [1.51, 1.96, 14.87], [1.51, 4.52, 14.87], [0.0, 0.0, 16.14], [0.0, 3.24, 16.83], [0.0, 0.0, 18.11], [1.51, 3.24, 18.11], [1.51, 5.21, 18.11], [1.51, 1.28, 18.11], [0.0, 3.24, 19.39], [0.0, 0.0, 20.07], [6.05, 3.25, 21.34], [1.51, 0.0, 21.33], [1.51, 1.97, 21.41], [1.52, 4.54, 21.39], [6.04, 12.97, 22.64], [6.03, 3.35, 23.33], [0.05, 0.0, 24.62], [1.49, 3.23, 24.64], [1.52, 5.22, 24.68], [1.55, 1.29, 24.45], [6.0, 2.96, 25.82], [6.05, 6.49, 7.04], [0.0, 9.73, 8.45], [1.51, 6.49, 8.19], [1.52, 8.5, 8.24], [1.52, 10.96, 8.23], [6.05, 6.48, 9.6], [6.05, 9.73, 10.35], [0.0, 6.49, 11.57], [1.51, 9.73, 11.65], [1.51, 11.69, 11.61], [1.51, 7.77, 11.6], [0.0, 9.73, 12.9], [0.0, 6.49, 13.59], [0.0, 9.73, 14.87], [1.51, 6.49, 14.87], [1.51, 8.45, 14.87], [1.51, 11.01, 14.87], [0.0, 6.49, 16.14], [0.0, 9.73, 16.83], [0.0, 6.49, 18.11], [1.51, 9.73, 18.11], [1.51, 11.69, 18.11], [1.51, 7.77, 18.11], [0.0, 9.73, 19.39], [0.0, 6.49, 20.07], [6.05, 9.72, 21.34], [1.51, 6.49, 21.33], [1.52, 8.44, 21.4], [1.51, 11.0, 21.41], [6.03, 6.48, 22.66], [6.03, 9.64, 23.33], [0.0, 6.49, 24.57], [1.49, 9.75, 24.63], [1.55, 11.69, 24.45], [1.52, 7.76, 24.67], [6.0, 10.01, 25.82], [3.02, 0.01, 7.04], [3.03, 3.24, 8.45], [4.54, 0.0, 8.19], [4.54, 2.02, 8.24], [4.54, 4.47, 8.23], [3.02, 12.97, 9.6], [3.03, 3.25, 10.35], [3.03, 0.0, 11.57], [4.54, 3.24, 11.65], [4.54, 5.2, 11.61], [4.54, 1.29, 11.6], [3.03, 3.24, 12.9], [3.03, 0.0, 13.59], [3.03, 3.24, 14.87], [4.54, 0.0, 14.87], [4.54, 1.96, 14.87], [4.54, 4.52, 14.87], [3.03, 0.0, 16.14], [3.03, 3.24, 16.83], [3.03, 0.0, 18.11], [4.54, 3.24, 18.11], [4.54, 5.21, 18.11], [4.54, 1.28, 18.11], [3.03, 3.24, 19.39], [3.03, 0.0, 20.07], [3.02, 3.25, 21.35], [4.55, 0.0, 21.32], [4.54, 1.97, 21.41], [4.53, 4.53, 21.38], [3.05, 12.97, 22.59], [3.03, 3.34, 23.4], [3.02, 0.0, 24.49], [4.54, 3.2, 24.61], [4.53, 5.22, 24.88], [4.54, 1.22, 24.62], [3.14, 2.84, 26.03], [3.02, 6.49, 7.04], [3.03, 9.73, 8.45], [4.54, 6.49, 8.19], [4.54, 8.5, 8.24], [4.54, 10.96, 8.23], [3.02, 6.48, 9.6], [3.03, 9.73, 10.35], [3.03, 6.49, 11.57], [4.54, 9.73, 11.65], [4.54, 11.69, 11.61], [4.54, 7.77, 11.6], [3.03, 9.73, 12.9], [3.03, 6.49, 13.59], [3.03, 9.73, 14.87], [4.54, 6.49, 14.87], [4.54, 8.45, 14.87], [4.54, 11.01, 14.87], [3.03, 6.49, 16.14], [3.03, 9.73, 16.83], [3.03, 6.49, 18.11], [4.54, 9.73, 18.11], [4.54, 11.69, 18.11], [4.54, 7.77, 18.11], [3.03, 9.73, 19.39], [3.03, 6.49, 20.07], [3.02, 9.73, 21.35], [4.54, 6.49, 21.31], [4.53, 8.44, 21.38], [4.54, 11.0, 21.41], [3.05, 6.48, 22.67], [3.03, 9.65, 23.4], [3.02, 6.49, 24.59], [4.54, 9.78, 24.61], [4.54, 11.75, 24.63], [4.53, 7.76, 24.87], [3.13, 10.14, 26.03], [5.87, 10.8, 48.96], [2.56, 10.81, 48.18], [1.42, 12.96, 48.72], [3.02, 12.97, 46.52], [6.04, 12.96, 46.61], [4.53, 10.8, 46.59], [6.01, 10.8, 44.47], [2.95, 10.8, 44.48], [1.44, 12.96, 44.45], [2.98, 12.96, 42.38], [5.98, 12.96, 42.38], [4.48, 10.8, 42.38], [6.0, 10.8, 40.29], [2.96, 10.8, 40.29], [1.45, 12.96, 40.29], [2.98, 12.96, 38.2], [5.98, 12.96, 38.2], [4.48, 10.8, 38.2], [6.0, 10.8, 36.11], [2.96, 10.8, 36.11], [1.45, 12.96, 36.11], [2.98, 12.96, 34.01], [5.98, 12.96, 34.01], [4.48, 10.8, 34.01], [5.99, 10.84, 31.88], [2.96, 10.84, 31.87], [1.44, 12.96, 31.88], [2.96, 12.97, 29.62], [6.04, 12.97, 29.64], [4.5, 10.81, 29.72], [5.96, 10.65, 27.5], [2.7, 10.66, 27.83], [1.4, 12.97, 27.47], [5.87, 2.15, 48.96], [2.56, 2.16, 48.18], [1.42, 4.31, 48.72], [3.02, 4.32, 46.52], [6.04, 4.32, 46.61], [4.53, 2.15, 46.59], [6.01, 2.15, 44.47], [2.95, 2.15, 44.48], [1.44, 4.32, 44.45], [2.98, 4.32, 42.38], [5.98, 4.31, 42.38], [4.48, 2.15, 42.38], [6.0, 2.15, 40.29], [2.96, 2.15, 40.29], [1.45, 4.31, 40.29], [2.98, 4.32, 38.2], [5.98, 4.31, 38.2], [4.48, 2.15, 38.2], [6.0, 2.15, 36.11], [2.96, 2.15, 36.11], [1.45, 4.31, 36.11], [2.98, 4.32, 34.01], [5.98, 4.31, 34.01], [4.48, 2.15, 34.01], [5.99, 2.12, 31.88], [2.97, 2.11, 31.87], [1.44, 4.28, 31.99], [3.02, 4.28, 29.95], [5.98, 4.32, 29.92], [4.5, 2.15, 29.73], [5.96, 2.32, 27.5], [2.7, 2.31, 27.84], [1.42, 4.47, 27.95], [5.87, 6.47, 48.96], [2.56, 6.48, 48.18], [1.42, 8.64, 48.72], [3.02, 8.64, 46.52], [6.04, 8.64, 46.61], [4.53, 6.48, 46.59], [6.01, 6.48, 44.47], [2.95, 6.48, 44.48], [1.44, 8.64, 44.45], [2.98, 8.64, 42.38], [5.98, 8.64, 42.38], [4.48, 6.48, 42.38], [6.0, 6.48, 40.29], [2.96, 6.48, 40.29], [1.45, 8.64, 40.29], [2.98, 8.64, 38.2], [5.98, 8.64, 38.2], [4.48, 6.48, 38.2], [6.0, 6.48, 36.11], [2.96, 6.48, 36.11], [1.45, 8.64, 36.11], [2.98, 8.64, 34.01], [5.98, 8.64, 34.01], [4.48, 6.48, 34.01], [0.02, 6.48, 32.02], [2.91, 6.48, 31.96], [1.44, 8.68, 31.98], [3.02, 8.69, 29.94], [5.98, 8.63, 29.91], [4.54, 6.48, 30.01], [5.88, 6.47, 27.86], [2.65, 6.48, 28.42], [1.42, 8.48, 27.93]], "relaxed_positions_A": [[6.05, 0.01, 7.04], [0.0, 3.24, 8.45], [1.51, 0.0, 8.19], [1.52, 2.02, 8.24], [1.52, 4.47, 8.23], [6.05, 12.97, 9.6], [6.05, 3.25, 10.35], [0.0, 0.0, 11.57], [1.51, 3.24, 11.65], [1.51, 5.2, 11.61], [1.51, 1.29, 11.6], [0.0, 3.24, 12.9], [0.0, 0.0, 13.59], [0.0, 3.24, 14.87], [1.51, 0.0, 14.87], [1.51, 1.96, 14.87], [1.51, 4.52, 14.87], [0.0, 0.0, 16.14], [0.0, 3.24, 16.83], [0.0, 0.0, 18.11], [1.51, 3.24, 18.11], [1.51, 5.21, 18.11], [1.51, 1.28, 18.11], [0.0, 3.24, 19.39], [0.0, 0.0, 20.07], [6.05, 3.25, 21.37], [1.51, -0.0, 21.36], [1.51, 1.97, 21.37], [1.52, 4.54, 21.36], [6.05, 12.97, 22.63], [6.05, 3.34, 23.33], [0.05, 0.0, 24.65], [1.49, 3.22, 24.71], [1.53, 5.21, 24.63], [1.54, 1.29, 24.4], [5.98, 2.9, 25.81], [6.05, 6.49, 7.04], [0.0, 9.73, 8.45], [1.51, 6.49, 8.19], [1.52, 8.5, 8.24], [1.52, 10.96, 8.23], [6.05, 6.48, 9.6], [6.05, 9.73, 10.35], [0.0, 6.49, 11.57], [1.51, 9.73, 11.65], [1.51, 11.69, 11.61], [1.51, 7.77, 11.6], [0.0, 9.73, 12.9], [0.0, 6.49, 13.59], [0.0, 9.73, 14.87], [1.51, 6.49, 14.87], [1.51, 8.45, 14.87], [1.51, 11.01, 14.87], [0.0, 6.49, 16.14], [0.0, 9.73, 16.83], [0.0, 6.49, 18.11], [1.51, 9.73, 18.11], [1.51, 11.69, 18.11], [1.51, 7.77, 18.11], [0.0, 9.73, 19.39], [0.0, 6.49, 20.07], [6.05, 9.72, 21.36], [1.51, 6.49, 21.36], [1.52, 8.44, 21.36], [1.51, 11.0, 21.37], [6.03, 6.49, 22.67], [6.05, 9.63, 23.33], [0.02, 6.49, 24.62], [1.49, 9.75, 24.7], [1.54, 11.68, 24.4], [1.53, 7.76, 24.62], [5.98, 10.07, 25.81], [3.02, 0.01, 7.04], [3.03, 3.24, 8.45], [4.54, 0.0, 8.19], [4.54, 2.02, 8.24], [4.54, 4.47, 8.23], [3.02, 12.97, 9.6], [3.03, 3.25, 10.35], [3.03, 0.0, 11.57], [4.54, 3.24, 11.65], [4.54, 5.2, 11.61], [4.54, 1.29, 11.6], [3.03, 3.24, 12.9], [3.03, 0.0, 13.59], [3.03, 3.24, 14.87], [4.54, 0.0, 14.87], [4.54, 1.96, 14.87], [4.54, 4.52, 14.87], [3.03, 0.0, 16.14], [3.03, 3.24, 16.83], [3.03, 0.0, 18.11], [4.54, 3.24, 18.11], [4.54, 5.21, 18.11], [4.54, 1.28, 18.11], [3.03, 3.24, 19.39], [3.03, 0.0, 20.07], [3.02, 3.25, 21.38], [4.55, -0.0, 21.35], [4.54, 1.98, 21.38], [4.53, 4.53, 21.35], [3.04, 12.97, 22.59], [3.02, 3.32, 23.39], [3.01, 0.0, 24.53], [4.54, 3.19, 24.61], [4.53, 5.22, 24.81], [4.53, 1.22, 24.55], [3.13, 2.83, 26.0], [3.02, 6.49, 7.04], [3.03, 9.73, 8.45], [4.54, 6.49, 8.19], [4.54, 8.5, 8.24], [4.54, 10.96, 8.23], [3.02, 6.48, 9.6], [3.03, 9.73, 10.35], [3.03, 6.49, 11.57], [4.54, 9.73, 11.65], [4.54, 11.69, 11.61], [4.54, 7.77, 11.6], [3.03, 9.73, 12.9], [3.03, 6.49, 13.59], [3.03, 9.73, 14.87], [4.54, 6.49, 14.87], [4.54, 8.45, 14.87], [4.54, 11.01, 14.87], [3.03, 6.49, 16.14], [3.03, 9.73, 16.83], [3.03, 6.49, 18.11], [4.54, 9.73, 18.11], [4.54, 11.69, 18.11], [4.54, 7.77, 18.11], [3.03, 9.73, 19.39], [3.03, 6.49, 20.07], [3.02, 9.73, 21.38], [4.54, 6.49, 21.34], [4.53, 8.44, 21.36], [4.54, 11.0, 21.38], [3.05, 6.48, 22.66], [3.02, 9.65, 23.39], [3.03, 6.49, 24.61], [4.54, 9.78, 24.61], [4.53, 11.75, 24.55], [4.53, 7.76, 24.81], [3.13, 10.14, 26.0], [5.86, 10.8, 48.97], [2.55, 10.81, 48.2], [1.41, 12.97, 48.74], [3.01, 12.97, 46.54], [6.03, 12.97, 46.63], [4.52, 10.81, 46.61], [5.99, 10.81, 44.48], [2.93, 10.8, 44.5], [1.43, 12.97, 44.47], [2.97, 12.97, 42.4], [5.97, 12.97, 42.4], [4.47, 10.8, 42.4], [5.99, 10.81, 40.31], [2.95, 10.8, 40.31], [1.44, 12.97, 40.31], [2.97, 12.97, 38.22], [5.97, 12.97, 38.22], [4.47, 10.8, 38.22], [5.99, 10.81, 36.12], [2.95, 10.8, 36.12], [1.44, 12.97, 36.12], [2.97, 12.97, 34.03], [5.97, 12.97, 34.03], [4.47, 10.8, 34.03], [5.97, 10.83, 31.89], [2.95, 10.84, 31.9], [1.42, 12.97, 31.87], [2.96, 12.97, 29.69], [6.02, 12.97, 29.66], [4.49, 10.81, 29.71], [5.96, 10.67, 27.52], [2.7, 10.66, 27.82], [1.43, 12.97, 27.47], [5.86, 2.15, 48.97], [2.55, 2.16, 48.2], [1.41, 4.32, 48.74], [3.01, 4.32, 46.54], [6.03, 4.32, 46.63], [4.52, 2.16, 46.61], [5.99, 2.16, 44.48], [2.93, 2.16, 44.5], [1.43, 4.32, 44.47], [2.97, 4.32, 42.4], [5.97, 4.32, 42.4], [4.47, 2.16, 42.4], [5.99, 2.16, 40.31], [2.95, 2.16, 40.31], [1.44, 4.32, 40.31], [2.97, 4.32, 38.22], [5.97, 4.32, 38.22], [4.47, 2.16, 38.22], [5.99, 2.16, 36.12], [2.95, 2.16, 36.12], [1.44, 4.32, 36.12], [2.97, 4.32, 34.03], [5.97, 4.32, 34.03], [4.47, 2.16, 34.03], [5.97, 2.13, 31.89], [2.95, 2.12, 31.9], [1.43, 4.28, 31.98], [3.02, 4.28, 29.96], [5.98, 4.33, 29.91], [4.49, 2.15, 29.71], [5.96, 2.3, 27.52], [2.7, 2.3, 27.82], [1.4, 4.47, 27.88], [5.86, 6.48, 48.97], [2.55, 6.48, 48.2], [1.41, 8.64, 48.74], [3.01, 8.65, 46.54], [6.03, 8.64, 46.63], [4.52, 6.48, 46.61], [5.99, 6.48, 44.48], [2.93, 6.48, 44.5], [1.43, 8.64, 44.47], [2.97, 8.64, 42.4], [5.97, 8.64, 42.4], [4.47, 6.48, 42.4], [5.99, 6.48, 40.31], [2.95, 6.48, 40.31], [1.44, 8.64, 40.31], [2.97, 8.64, 38.22], [5.97, 8.64, 38.22], [4.47, 6.48, 38.22], [5.99, 6.48, 36.12], [2.95, 6.48, 36.12], [1.44, 8.64, 36.12], [2.97, 8.64, 34.03], [5.97, 8.64, 34.03], [4.47, 6.48, 34.03], [0.0, 6.48, 32.01], [2.9, 6.48, 31.99], [1.43, 8.68, 31.98], [3.01, 8.69, 29.96], [5.98, 8.63, 29.91], [4.52, 6.48, 30.01], [5.89, 6.48, 27.92], [2.68, 6.48, 28.36], [1.4, 8.49, 27.87]], "largest_force_eV_per_A": 0.027}, "run_times": ["structure search with the learned potential PET-MAD and D3 (243 atoms): 435 s on 16 vCPUs (AMD EPYC).", "r²SCAN+rVV10 potentials and edges of a bulk crystal in our DFT code, 2 runs (3 to 6 atoms): 3 to 5 s each on 16 vCPUs (AMD EPYC).", "HSE06 band edges of a bulk crystal in our DFT code, 2 runs (3 to 6 atoms): 5 s each on 16 vCPUs (AMD EPYC, Intel Xeon).", "r²SCAN+rVV10 relaxation of a slab in our DFT code, 3 runs (99 to 243 atoms): 105 to 1,023 s each on 16 vCPUs (AMD EPYC).", "r²SCAN+rVV10 single point of a slab in our DFT code, 3 runs (99 to 243 atoms): 57 to 312 s each on 16 vCPUs (AMD EPYC, Intel Xeon)."]}